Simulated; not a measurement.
{"material": "Pmmn CrSBr(001) on Pna2₁ CdP₂(010)", "family": "junctions of semiconductors and insulators", "design": {"substrate": "CdP2", "film": "CrSBr", "fit": 1}, "method": "One abrupt interface between two stoichiometric slabs in vacuum, at 0 K, with the film strained to the substrate. Indices are on the axes of each space group's standard setting. Each crystal was relaxed beforehand in r²SCAN+rVV10 in VASP. The learned potential PET-MAD ranked its faces and endings, and with D3 chose the arrangement, and but for magnetic metals and some other magnets set the film's thinning and inner displacements and each slab's far face, which DFT holds as they are. r²SCAN+rVV10 in our DFT code (PAW, 480 eV, dipole correction) relaxed up to 6 Å on each side of the interface, and the same atoms of each slab alone, for up to three pairs of endings. The values are those of the pair with the highest work of separation less the cost of its two cuts, which is the potential's less what the bare slabs gain in DFT. Band edges are those of the unstrained bulk crystals in HSE06, plus any spin–orbit shift from r²SCAN in VASP, lined up by the atoms' potentials in each slab's middle, and followed to the interface along any field there.", "check_against_measurements": {"summary": "The valence offsets were compared with published measurements on 103 pairs, whatever face was measured, and the conduction offsets on 40, many of them derived from measured gaps. They were 0.91 and 0.93 eV off (root mean square). Half of the valence offsets were within 0.38 eV, but 19 missed by over 1 eV, and the worst by 3.9 eV. Sorted afterwards, those with a face that is said to be made neutral by a partly filled plane, or with a warning of a field, did no better than predicting no change, and those with a gap of over 6 eV were about 1.2 eV off. The work and the dipole are unchecked. About a fifth of the library was added after this comparison: most of its magnets, ordered alloys and semimetals, every crystal of over 24 atoms, and those with Pr, Nd or a noble gas.", "properties": {"valence offset": {"bar": "missed, with a mean error in a change of 0.92 eV, against a bar of 0.35 and 1.76 for predicting no change", "least_change_taken_as_resolved": "0.95 eV"}, "conduction offset": {"bar": "missed, with a mean error in a change of 0.70 eV, against a bar of 0.35 and 1.42 for predicting no change", "least_change_taken_as_resolved": "0.95 eV"}}}, "warnings": ["HSE06 can miss a magnet's gap by over 1 eV. It makes those of iron(III)'s and chromium(III)'s oxides too wide, and those of manganese(II)'s compounds too narrow.", "Nothing tests how far the two crystals would react in time, or whether this interface could be grown. Other faces, endings or oxygen contents can give very different values."], "caution": "Some of these results are doubtful; see the notes after them.", "substrate": {"formula": "CdP2", "space_group": "Pna2_1", "lattice_lengths_A": [9.919, 5.402, 5.17], "face": "(010)", "cells_in_the_ending": 1, "outer_planes_before_relaxing": "Cd, P at 0.9 Å, P at 1.8 Å, CdP at 2.6 Å (the cut goes through a plane of P₂, and leaves it partly filled, with P)", "on_the_relaxed_bare_face": "each element's outermost atom lies at a depth of 0.0 Å for Cd and 0.3 Å for P", "hse06_gap_eV": 2.12, "r2scan_rvv10_gap_without_spin_orbit_coupling_eV": 1.6, "spin_orbit_coupling_included": true, "bare_ionisation_energy_eV": 4.51, "bare_electron_affinity_eV": 2.39}, "film": {"formula": "CrSBr", "space_group": "Pmmn", "lattice_lengths_A": [3.525, 4.746, 7.974], "face": "(001)", "cells_in_the_ending": 1, "outer_planes_before_relaxing": "Br, Cr at 1.8 Å, S at 2.2 Å", "on_the_relaxed_bare_face": "each element's outermost atom lies at a depth of 0.0 Å for Br, 1.8 Å for Cr and 2.2 Å for S", "note": "The lattice lengths are the unstrained crystal's, and the bare levels the strained film's.", "hse06_gap_eV": 1.73, "r2scan_rvv10_gap_without_spin_orbit_coupling_eV": 0.89, "spin_orbit_coupling_included": true, "bare_ionisation_energy_eV": 6.79, "bare_electron_affinity_eV": 5.06}, "fit": "6 cells of CrSBr(001) on 2 of CdP₂(010), with [010] along [100], in 102.6 Å² and 192 atoms; the film is strained by +4.5% and −2.2% in the plane and −1.2% along its normal", "values": {"valence_offset_eV": -0.9, "conduction_offset_eV": -1.28, "work_of_separation_J_per_m2": 0.32, "shortest_distance_across_A": 2.73, "interface_dipole_eV": 1.38, "alignment": "staggered (type II), with the lower conduction edge in CrSBr and the higher valence edge in CdP₂"}, "standard_errors": {}, "definitions": {"valence_offset_eV": "The film's valence edge less the substrate's.", "conduction_offset_eV": "The film's conduction edge less the substrate's.", "work_of_separation_J_per_m2": "The energy to part the interface into two relaxed slabs, with the film still strained.", "shortest_distance_across_A": "The shortest distance between an atom of the substrate and one of the film.", "interface_dipole_eV": "How far joining raises the film's levels against the substrate's, from where a common vacuum level puts them."}, "search": ["the learned potential PET-MAD, with D3's dispersion, relaxed 32 placings, and has a work of separation of 0.27 J/m² for this one", "CdP₂ ends, before relaxing and in one cell of its face, in Cd, P at 0.9 Å, P at 1.8 Å, CdP at 2.6 Å (the cut goes through a plane of P₂, and leaves it partly filled, with P)", "CrSBr ends, before relaxing and in one cell of its face, in Br, Cr at 1.8 Å, S at 2.2 Å", "the potential has no spin, and was given Al in place of Cr", "in the search, magnetic CrSBr kept its bulk's structure throughout"], "other_endings": [], "bonding": "shortest distance across 2.73 Å (Br–Cd, the film's atom first); contacts within 1.17 times their covalent radii and 0.7 Å of both atoms' shortest: Br–Cd 1.9 per nm² at 2.73–2.80 Å", "magnetism": ["bulk CrSBr is ferromagnetic, with 3.1 µB on Cr and 3.0 µB for each formula unit, which came lowest from 7 collinear starts in VASP's r²SCAN before it was relaxed, though another nearly ties with it; longer and non-collinear orders weren't tried, and the real crystal's may differ", "in our DFT code's spheres, which differ from VASP's, its magnetic atoms nearest the interface have 2.8 to 2.9 µB on Cr, against 2.8 µB on Cr at the bare face; inside the slab they have 2.8 µB on Cr", "CrSBr's spin–orbit shifts are for one arbitrary direction of its spins", "with spins started as in the bulk, the joined cell has 108.0 µB, and its parts 108.0"], "moments_of_the_structures_atoms_bohr_magnetons": [-0.0, -0.0, -0.0, -0.0, -0.0, -0.0, -0.0, -0.0, -0.0, -0.0, -0.0, -0.0, -0.0, -0.0, -0.0, -0.0, -0.0, -0.0, -0.0, -0.0, -0.0, -0.0, -0.0, -0.0, -0.0, -0.0, -0.0, -0.0, -0.0, -0.0, -0.0, -0.0, -0.0, -0.0, -0.01, -0.01, -0.01, -0.0, -0.0, -0.04, -0.03, -0.0, -0.0, -0.0, -0.0, -0.0, -0.0, -0.0, -0.0, -0.0, -0.0, -0.0, -0.0, -0.0, -0.0, -0.0, -0.0, -0.0, -0.0, -0.0, -0.0, -0.0, -0.0, -0.0, -0.0, -0.0, -0.0, -0.0, -0.0, -0.01, -0.0, -0.01, -0.0, -0.01, -0.0, -0.01, -0.01, -0.01, -0.06, -0.0, -0.19, -0.0, -0.0, 0.0, 0.01, 2.76, -0.12, -0.12, 2.76, 0.01, 0.01, 2.76, -0.12, -0.12, 2.76, 0.0, -0.0, 2.83, -0.14, -0.11, 2.88, -0.0, 0.01, 2.76, -0.12, -0.12, 2.76, 0.01, 0.01, 2.76, -0.12, -0.12, 2.76, 0.0, -0.0, 2.82, -0.13, -0.12, 2.84, -0.0, 0.01, 2.76, -0.12, -0.12, 2.76, 0.01, 0.01, 2.76, -0.12, -0.12, 2.76, 0.0, -0.0, 2.83, -0.14, -0.11, 2.94, -0.0, 0.01, 2.76, -0.12, -0.12, 2.76, 0.01, 0.01, 2.76, -0.12, -0.12, 2.76, 0.0, 0.0, 2.82, -0.13, -0.11, 2.91, -0.0, 0.01, 2.76, -0.12, -0.12, 2.76, 0.01, 0.01, 2.76, -0.12, -0.12, 2.76, 0.0, -0.0, 2.82, -0.14, -0.12, 2.88, 0.0, 0.01, 2.76, -0.12, -0.12, 2.76, 0.01, 0.01, 2.76, -0.12, -0.12, 2.76, 0.0, -0.0, 2.81, -0.13, -0.12, 2.85, -0.0], "structure": {"cell_A": [[0.0, 9.919, 0.0], [-10.34, 0.0, 0.0], [0.0, 0.0, 57.6]], "symbols": "Cd P P P Cd P P Cd P P Cd P P Cd P P Cd P P Cd P P Cd P P Cd P P Cd P P Cd P P Cd P P Cd P P P Cd Cd P P P Cd P P Cd P P Cd P P Cd P P Cd P P Cd P P Cd P P Cd P P Cd P P Cd P P Cd P P Cd P P P Cd Br Cr S S Cr Br Br Cr S S Cr Br Br Cr S S Cr Br Br Cr S S Cr Br Br Cr S S Cr Br Br Cr S S Cr Br Br Cr S S Cr Br Br Cr S S Cr Br Br Cr S S Cr Br Br Cr S S Cr Br Br Cr S S Cr Br Br Cr S S Cr Br Br Cr S S Cr Br Br Cr S S Cr Br Br Cr S S Cr Br Br Cr S S Cr Br Br Cr S S Cr Br Br Cr S S Cr Br", "substrate_atoms": 84, "positions_from_the_learned_potential_A": [[-5.3, 1.21, 7.25], [-2.01, 9.59, 7.67], [-3.31, 1.17, 8.73], [-0.75, 8.57, 9.13], [-2.78, 3.35, 9.9], [-4.47, 9.91, 10.18], [-4.5, 5.18, 10.29], [-2.53, 8.37, 11.0], [-0.75, 3.81, 11.34], [-3.4, 6.15, 11.9], [-5.18, 1.51, 12.15], [-1.83, 4.93, 12.86], [-1.81, 9.86, 13.07], [-5.17, 6.48, 13.76], [-3.38, 1.19, 13.98], [-0.79, 8.73, 14.62], [-2.58, 3.44, 14.84], [-4.4, 0.06, 15.53], [-4.4, 5.02, 15.78], [-2.58, 8.4, 16.46], [-0.79, 3.77, 16.68], [-3.38, 6.15, 17.32], [-5.17, 1.52, 17.54], [-1.81, 4.9, 18.23], [-1.81, 9.86, 18.48], [-5.17, 6.48, 19.16], [-3.38, 1.19, 19.38], [-0.79, 8.73, 20.02], [-2.58, 3.44, 20.24], [-4.41, 0.09, 20.93], [-4.42, 5.0, 21.15], [-2.61, 8.43, 21.85], [-0.83, 3.79, 22.11], [-3.36, 6.13, 22.67], [-5.12, 1.56, 23.01], [-1.92, 4.78, 23.71], [-1.84, 9.92, 23.82], [-5.39, 6.59, 24.14], [-3.3, 1.34, 24.82], [-0.73, 8.79, 25.32], [-4.52, 0.31, 26.27], [-2.62, 8.83, 27.01], [-0.13, 1.21, 7.25], [-7.18, 9.59, 7.67], [-8.48, 1.17, 8.73], [-5.92, 8.57, 9.13], [-7.95, 3.35, 9.9], [-9.64, 9.91, 10.18], [-9.67, 5.18, 10.29], [-7.7, 8.37, 11.0], [-5.92, 3.81, 11.34], [-8.57, 6.15, 11.9], [-0.01, 1.51, 12.15], [-7.0, 4.93, 12.86], [-6.98, 9.86, 13.07], [-10.34, 6.48, 13.76], [-8.55, 1.19, 13.98], [-5.96, 8.73, 14.62], [-7.75, 3.44, 14.84], [-9.57, 0.06, 15.53], [-9.57, 5.02, 15.78], [-7.75, 8.4, 16.46], [-5.96, 3.77, 16.68], [-8.55, 6.15, 17.32], [-10.34, 1.52, 17.54], [-6.98, 4.9, 18.23], [-6.98, 9.86, 18.48], [-10.34, 6.48, 19.16], [-8.55, 1.19, 19.38], [-5.96, 8.73, 20.02], [-7.75, 3.44, 20.24], [-9.58, 0.09, 20.93], [-9.58, 5.01, 21.15], [-7.77, 8.43, 21.86], [-6.0, 3.78, 22.11], [-8.52, 6.13, 22.66], [-10.28, 1.58, 23.0], [-7.1, 4.76, 23.71], [-7.02, 9.91, 23.84], [-0.21, 6.62, 24.13], [-8.46, 1.37, 24.81], [-5.91, 8.75, 25.35], [-9.73, 0.38, 26.27], [-7.85, 8.85, 26.95], [-6.72, 9.57, 50.35], [-8.44, 9.57, 48.59], [-8.44, 7.09, 48.2], [-6.72, 9.57, 47.0], [-6.72, 7.09, 46.6], [-8.44, 7.09, 44.85], [-6.72, 9.57, 42.48], [-8.44, 9.57, 40.72], [-8.44, 7.09, 40.32], [-6.72, 9.57, 39.13], [-6.72, 7.09, 38.73], [-8.44, 7.09, 36.97], [-6.72, 9.57, 34.6], [-8.44, 9.57, 32.85], [-8.44, 7.09, 32.45], [-6.72, 9.57, 31.25], [-6.72, 7.09, 30.86], [-8.44, 7.09, 29.1], [-6.72, 4.61, 50.35], [-8.44, 4.61, 48.59], [-8.44, 2.13, 48.2], [-6.72, 4.61, 47.0], [-6.72, 2.13, 46.6], [-8.44, 2.13, 44.85], [-6.72, 4.61, 42.48], [-8.44, 4.61, 40.72], [-8.44, 2.13, 40.32], [-6.72, 4.61, 39.13], [-6.72, 2.13, 38.73], [-8.44, 2.13, 36.97], [-6.72, 4.61, 34.6], [-8.44, 4.61, 32.85], [-8.44, 2.13, 32.45], [-6.72, 4.61, 31.25], [-6.72, 2.13, 30.86], [-8.44, 2.13, 29.1], [-10.17, 9.57, 50.35], [-1.55, 9.57, 48.59], [-1.55, 7.09, 48.2], [-10.17, 9.57, 47.0], [-10.17, 7.09, 46.6], [-1.55, 7.09, 44.85], [-10.17, 9.57, 42.48], [-1.55, 9.57, 40.72], [-1.55, 7.09, 40.32], [-10.17, 9.57, 39.13], [-10.17, 7.09, 38.73], [-1.55, 7.09, 36.97], [-10.17, 9.57, 34.6], [-1.55, 9.57, 32.85], [-1.55, 7.09, 32.45], [-10.17, 9.57, 31.25], [-10.17, 7.09, 30.86], [-1.55, 7.09, 29.1], [-10.17, 4.61, 50.35], [-1.55, 4.61, 48.59], [-1.55, 2.13, 48.2], [-10.17, 4.61, 47.0], [-10.17, 2.13, 46.6], [-1.55, 2.13, 44.85], [-10.17, 4.61, 42.48], [-1.55, 4.61, 40.72], [-1.55, 2.13, 40.32], [-10.17, 4.61, 39.13], [-10.17, 2.13, 38.73], [-1.55, 2.13, 36.97], [-10.17, 4.61, 34.6], [-1.55, 4.61, 32.85], [-1.55, 2.13, 32.45], [-10.17, 4.61, 31.25], [-10.17, 2.13, 30.86], [-1.55, 2.13, 29.1], [-3.27, 9.57, 50.35], [-5.0, 9.57, 48.59], [-5.0, 7.09, 48.2], [-3.27, 9.57, 47.0], [-3.27, 7.09, 46.6], [-5.0, 7.09, 44.85], [-3.27, 9.57, 42.48], [-5.0, 9.57, 40.72], [-5.0, 7.09, 40.32], [-3.27, 9.57, 39.13], [-3.27, 7.09, 38.73], [-5.0, 7.09, 36.97], [-3.27, 9.57, 34.6], [-5.0, 9.57, 32.85], [-5.0, 7.09, 32.45], [-3.27, 9.57, 31.25], [-3.27, 7.09, 30.86], [-5.0, 7.09, 29.1], [-3.27, 4.61, 50.35], [-5.0, 4.61, 48.59], [-5.0, 2.13, 48.2], [-3.27, 4.61, 47.0], [-3.27, 2.13, 46.6], [-5.0, 2.13, 44.85], [-3.27, 4.61, 42.48], [-5.0, 4.61, 40.72], [-5.0, 2.13, 40.32], [-3.27, 4.61, 39.13], [-3.27, 2.13, 38.73], [-5.0, 2.13, 36.97], [-3.27, 4.61, 34.6], [-5.0, 4.61, 32.85], [-5.0, 2.13, 32.45], [-3.27, 4.61, 31.25], [-3.27, 2.13, 30.86], [-5.0, 2.13, 29.1]], "relaxed_positions_A": [[-5.3, 1.21, 7.25], [-2.01, 9.59, 7.67], [-3.31, 1.17, 8.73], [-0.75, 8.57, 9.13], [-2.78, 3.35, 9.9], [-4.47, 9.91, 10.18], [-4.5, 5.18, 10.29], [-2.53, 8.37, 11.0], [-0.75, 3.81, 11.34], [-3.4, 6.15, 11.9], [-5.18, 1.51, 12.15], [-1.83, 4.93, 12.86], [-1.81, 9.86, 13.07], [-5.17, 6.48, 13.76], [-3.38, 1.19, 13.98], [-0.79, 8.73, 14.62], [-2.58, 3.44, 14.84], [-4.4, 0.06, 15.53], [-4.4, 5.02, 15.78], [-2.58, 8.4, 16.46], [-0.79, 3.77, 16.68], [-3.38, 6.15, 17.32], [-5.17, 1.52, 17.54], [-1.81, 4.9, 18.23], [-1.81, 9.86, 18.48], [-5.17, 6.48, 19.16], [-3.38, 1.19, 19.38], [-0.79, 8.73, 20.02], [-2.58, 3.44, 20.24], [-4.41, 0.08, 20.94], [-4.43, 5.0, 21.18], [-2.6, 8.41, 21.86], [-0.84, 3.83, 22.12], [-3.37, 6.13, 22.7], [-5.05, 1.58, 23.01], [-1.92, 4.79, 23.75], [-1.84, 9.89, 23.86], [-5.39, 6.56, 24.2], [-3.3, 1.33, 24.86], [-0.7, 8.84, 25.4], [-4.52, 0.29, 26.32], [-2.55, 8.94, 27.19], [-0.13, 1.21, 7.25], [-7.18, 9.59, 7.67], [-8.48, 1.17, 8.73], [-5.92, 8.57, 9.13], [-7.95, 3.35, 9.9], [-9.64, 9.91, 10.18], [-9.67, 5.18, 10.29], [-7.7, 8.37, 11.0], [-5.92, 3.81, 11.34], [-8.57, 6.15, 11.9], [-0.01, 1.51, 12.15], [-7.0, 4.93, 12.86], [-6.98, 9.86, 13.07], [-10.34, 6.48, 13.76], [-8.55, 1.19, 13.98], [-5.96, 8.73, 14.62], [-7.75, 3.44, 14.84], [-9.57, 0.06, 15.53], [-9.57, 5.02, 15.78], [-7.75, 8.4, 16.46], [-5.96, 3.77, 16.68], [-8.55, 6.15, 17.32], [-10.34, 1.52, 17.54], [-6.98, 4.9, 18.23], [-6.98, 9.86, 18.48], [-10.34, 6.48, 19.16], [-8.55, 1.19, 19.38], [-5.96, 8.73, 20.02], [-7.75, 3.44, 20.24], [-9.57, 0.07, 20.93], [-9.57, 5.03, 21.18], [-7.77, 8.38, 21.82], [-6.02, 3.76, 22.12], [-8.51, 6.12, 22.73], [-10.4, 1.56, 22.9], [-7.1, 4.72, 23.76], [-6.93, 9.84, 23.89], [-0.21, 6.65, 24.18], [-8.51, 1.2, 24.66], [-5.95, 8.7, 25.47], [-9.68, 0.43, 26.33], [-7.85, 8.85, 27.14], [-6.72, 9.57, 50.36], [-8.44, 9.57, 48.6], [-8.44, 7.09, 48.2], [-6.72, 9.57, 47.01], [-6.72, 7.09, 46.61], [-8.44, 7.09, 44.86], [-6.72, 9.57, 42.48], [-8.44, 9.57, 40.73], [-8.44, 7.09, 40.33], [-6.72, 9.57, 39.14], [-6.72, 7.09, 38.74], [-8.44, 7.09, 36.98], [-6.72, 9.57, 34.61], [-8.44, 9.58, 32.8], [-8.44, 7.09, 32.47], [-6.72, 9.57, 31.17], [-6.7, 7.08, 30.88], [-8.43, 6.89, 28.96], [-6.72, 4.61, 50.36], [-8.44, 4.61, 48.6], [-8.44, 2.13, 48.2], [-6.72, 4.61, 47.01], [-6.72, 2.13, 46.61], [-8.44, 2.13, 44.86], [-6.72, 4.61, 42.48], [-8.44, 4.61, 40.73], [-8.44, 2.13, 40.33], [-6.72, 4.61, 39.14], [-6.72, 2.13, 38.74], [-8.44, 2.13, 36.98], [-6.72, 4.61, 34.61], [-8.45, 4.6, 32.81], [-8.46, 2.13, 32.46], [-6.72, 4.61, 31.2], [-6.72, 2.16, 30.87], [-8.41, 2.18, 29.02], [-10.17, 9.57, 50.36], [-1.55, 9.57, 48.6], [-1.55, 7.09, 48.2], [-10.17, 9.57, 47.01], [-10.17, 7.09, 46.61], [-1.55, 7.09, 44.86], [-10.17, 9.57, 42.48], [-1.55, 9.57, 40.73], [-1.55, 7.09, 40.33], [-10.17, 9.57, 39.14], [-10.17, 7.09, 38.74], [-1.55, 7.09, 36.98], [-10.17, 9.57, 34.61], [-1.55, 9.58, 32.8], [-1.55, 7.09, 32.47], [-10.16, 9.56, 31.16], [-10.17, 7.09, 30.88], [-1.57, 7.02, 28.96], [-10.17, 4.61, 50.36], [-1.55, 4.61, 48.6], [-1.55, 2.13, 48.2], [-10.17, 4.61, 47.01], [-10.17, 2.13, 46.61], [-1.55, 2.13, 44.86], [-10.17, 4.61, 42.48], [-1.55, 4.61, 40.73], [-1.55, 2.13, 40.33], [-10.17, 4.61, 39.14], [-10.17, 2.13, 38.74], [-1.55, 2.13, 36.98], [-10.17, 4.61, 34.61], [-1.55, 4.6, 32.81], [-1.54, 2.12, 32.45], [-10.17, 4.61, 31.17], [-10.17, 2.12, 30.83], [-1.57, 2.03, 28.98], [-3.27, 9.57, 50.36], [-5.0, 9.57, 48.6], [-5.0, 7.09, 48.2], [-3.27, 9.57, 47.01], [-3.27, 7.09, 46.61], [-5.0, 7.09, 44.86], [-3.27, 9.57, 42.48], [-5.0, 9.57, 40.73], [-5.0, 7.09, 40.33], [-3.27, 9.57, 39.14], [-3.27, 7.09, 38.74], [-5.0, 7.09, 36.98], [-3.27, 9.57, 34.61], [-5.0, 9.58, 32.81], [-5.0, 7.09, 32.49], [-3.28, 9.57, 31.17], [-3.29, 7.08, 30.88], [-5.0, 7.08, 29.0], [-3.27, 4.61, 50.36], [-5.0, 4.61, 48.6], [-5.0, 2.13, 48.2], [-3.27, 4.61, 47.01], [-3.27, 2.13, 46.61], [-5.0, 2.13, 44.86], [-3.27, 4.61, 42.48], [-5.0, 4.61, 40.73], [-5.0, 2.13, 40.33], [-3.27, 4.61, 39.14], [-3.27, 2.13, 38.74], [-5.0, 2.13, 36.98], [-3.27, 4.61, 34.61], [-4.99, 4.6, 32.82], [-4.99, 2.13, 32.48], [-3.27, 4.61, 31.19], [-3.27, 2.14, 30.85], [-5.0, 2.26, 29.06]], "largest_force_eV_per_A": 0.057}, "notes_on_the_results": {"warnings": ["CdP₂'s bare levels, and so the dipole, are those of its partly filled plane, and may be far from a real surface's. So may the line-up, where the crystals hardly bond.", "The joined cell has next to no gap in r²SCAN, so the offsets depend on how the states there are filled.", "Real CrSBr is an antiferromagnet, whose ferromagnetic layers alternate in direction."]}, "run_times": ["structure search with the learned potential PET-MAD and D3 (192 atoms): 222 s on 16 vCPUs (AMD EPYC).", "r²SCAN+rVV10 potentials and edges of a bulk crystal in our DFT code, 2 runs (6 to 12 atoms): 7 to 9 s each on 16 vCPUs (AMD EPYC).", "HSE06 band edges of a bulk crystal in our DFT code, 2 runs (6 to 12 atoms): 13 to 20 s each on 16 vCPUs (AMD EPYC, Intel Xeon).", "r²SCAN+rVV10 relaxation of a slab in our DFT code (192 atoms): 3,952 s on 60 vCPUs (Intel Xeon).", "r²SCAN+rVV10 single point of a slab in our DFT code, 3 runs (84 to 192 atoms): 43 to 933 s each on 16 vCPUs (Intel Xeon).", "r²SCAN+rVV10 relaxation of a slab in our DFT code, 2 runs (84 to 108 atoms): 124 to 182 s each on 16 vCPUs (Intel Xeon).", "r²SCAN+rVV10 relaxation of a slab in our DFT code, with no result as it stopped with an error, 2 runs: 365 to 490 s each on 16 vCPUs (Intel Xeon)."]}